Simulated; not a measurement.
{"material": "amorphous As₄₈Se₅₂", "family": "chalcogenide glasses", "design": {"Ge": 0, "As": 48, "Sb": 0, "Si": 0, "Ga": 0, "chalcogens": {"Se": 100}}, "nominal_atomic_percent": {"As": 48, "Se": 52.0}, "method": "One small cell of this glass, which a learned potential quenched from the melt. r²SCAN-D3 in the DFT code relaxed the atoms without spin, in a cell whose volume the potential had set, and HSE06 was run on the result. A gap lies between a cell's highest filled and lowest empty levels at Γ. The gap without tail states leaves about four orbitals per hundred atoms out of each band. The formation energy is from the elements' crystals, with no correction. The quench is many orders of magnitude faster than any real melt's, and the glass has no hydrogen or pores, so a deposited film may be denser or lighter. This composition may crystallise or unmix when it is really melted. In tests r²SCAN-D3 lowered the potential's resting cells by 20 to 75 meV/atom, so the potential's structures are approximate.", "check_against_measurements": "None of these values has been checked against measurements.", "atoms_in_the_cell": {"As": 38, "Se": 41}, "shows_crystalline_order": false, "formation_energy_ev_per_atom": -0.015, "r2scan_gap_ev": 0.69, "r2scan_gap_without_tail_states_ev": 1.647, "hse06_gap_ev": 1.059, "hse06_gap_without_tail_states_ev": 2.116, "relaxation": {"converged": true, "steps": 20, "energy_change_ev": -2.262, "largest_force_left_ev_per_angstrom": 0.038}, "structure_from_the_learned_potential": {"cubic_cell_side_angstrom": 13.338, "positions_angstrom": {"As": [[6.871, 10.459, 4.928], [4.997, 5.905, 5.825], [12.308, 8.006, 9.341], [13.266, 6.591, 12.402], [2.295, 7.499, 12.46], [3.483, 2.632, 11.43], [7.899, 3.236, 9.84], [4.747, 1.479, 2.271], [13.13, 5.693, 9.798], [5.974, 7.41, 12.589], [1.366, 1.882, 2.56], [8.952, 5.065, 4.48], [10.151, 5.414, 7.953], [11.297, 10.648, 7.402], [1.773, 1.876, 6.186], [12.99, 1.037, 8.869], [3.796, 9.019, 9.669], [4.769, 13.072, 4.086], [11.646, 11.36, 0.769], [9.87, 7.67, 8.947], [7.68, 0.054, 8.726], [0.67, 13.268, 12.284], [8.396, 11.087, 1.705], [2.677, 8.007, 7.604], [13.187, 2.29, 12.551], [0.234, 13.27, 6.688], [11.712, 5.168, 2.119], [9.579, 5.859, 0.564], [10.741, 11.693, 5.219], [5.199, 6.991, 10.232], [2.547, 11.879, 1.513], [6.351, 1.389, 12.319], [9.72, 8.836, 6.756], [7.611, 3.476, 1.867], [12.981, 9.206, 6.285], [3.371, 5.642, 3.878], [6.892, 10.193, 10.4], [2.882, 8.934, 3.654]], "Se": [[11.099, 6.124, 4.214], [2.028, 9.527, 11.195], [4.357, 7.372, 2.547], [8.688, 9.594, 3.597], [4.703, 8.273, 6.343], [11.765, 12.463, 11.938], [1.588, 9.663, 1.691], [9.479, 1.637, 8.979], [7.128, 12.855, 4.599], [7.952, 12.314, 10.895], [0.566, 3.09, 4.509], [9.302, 2.897, 3.512], [4.706, 11.294, 2.463], [0.828, 2.996, 8.098], [12.552, 10.404, 4.228], [4.93, 11.082, 9.277], [1.493, 12.945, 3.43], [6.054, 1.812, 9.142], [6.926, 0.802, 1.32], [8.156, 6.868, 11.851], [11.03, 4.58, 10.071], [1.497, 0.009, 10.009], [9.27, 3.597, 13.286], [3.088, 5.981, 10.745], [7.874, 6.016, 2.386], [5.511, 3.259, 3.604], [1.902, 3.404, 13.089], [9.856, 9.836, 0.265], [1.696, 10.168, 7.105], [11.987, 8.466, 11.676], [12.534, 1.754, 1.47], [5.386, 3.585, 12.592], [1.504, 7.079, 4.486], [5.99, 9.846, 12.638], [12.892, 7.128, 1.478], [3.541, 4.96, 7.325], [7.819, 10.221, 7.17], [10.108, 12.774, 2.006], [11.592, 0.613, 5.545], [7.803, 4.884, 8.078], [4.139, 0.422, 12.192]]}}, "structure_relaxed_by_dft": {"cubic_cell_side_angstrom": 13.338, "positions_angstrom": {"As": [[6.69, 10.494, 5.091], [5.017, 5.563, 5.866], [12.114, 8.275, 9.593], [0.055, 5.999, 11.829], [2.392, 6.922, 12.212], [3.458, 2.426, 11.225], [7.887, 3.334, 9.629], [4.738, 1.625, 2.333], [13.139, 6.011, 9.286], [5.839, 7.291, 12.446], [1.455, 1.914, 2.659], [8.772, 5.747, 4.012], [10.253, 5.656, 7.807], [11.213, 10.936, 7.671], [2.079, 1.823, 6.345], [13.16, 1.162, 8.969], [3.591, 8.998, 9.509], [4.781, 13.16, 4.097], [11.556, 11.33, 0.865], [9.761, 7.799, 9.027], [7.912, 13.313, 8.895], [0.44, 13.304, 12.498], [8.307, 11.154, 1.927], [2.176, 7.75, 6.978], [13.112, 2.366, 12.64], [0.343, 13.294, 6.874], [11.75, 5.355, 2.001], [9.478, 5.909, 0.103], [10.579, 12.008, 5.514], [5.269, 7.181, 9.973], [2.466, 11.776, 1.586], [6.438, 1.56, 12.233], [9.737, 9.07, 6.915], [7.546, 3.604, 1.633], [12.734, 9.453, 6.394], [3.502, 5.226, 3.851], [6.699, 10.186, 10.593], [3.039, 8.784, 3.732]], "Se": [[11.048, 6.52, 3.953], [2.238, 9.203, 11.485], [4.405, 7.125, 2.593], [8.48, 9.584, 3.786], [4.522, 7.878, 6.492], [11.573, 12.481, 12.068], [1.559, 9.587, 1.953], [9.595, 1.573, 9.517], [7.134, 12.881, 4.623], [7.918, 12.212, 11.085], [0.795, 3.033, 4.702], [9.064, 3.402, 3.516], [4.766, 11.47, 2.372], [1.208, 3.026, 8.232], [12.159, 10.606, 4.355], [4.728, 11.121, 9.589], [1.364, 12.946, 3.44], [6.205, 1.756, 8.877], [6.982, 1.16, 1.399], [8.12, 6.896, 11.682], [11.217, 4.602, 9.725], [1.458, 13.286, 10.328], [9.153, 3.501, 13.127], [3.272, 5.856, 10.187], [7.885, 6.481, 1.842], [5.358, 3.477, 3.715], [1.979, 3.333, 12.925], [9.702, 9.85, 0.421], [1.661, 10.137, 6.864], [12.021, 7.982, 11.996], [12.57, 2.144, 1.67], [5.314, 3.697, 12.232], [1.439, 7.215, 4.689], [5.963, 9.662, 12.854], [0.345, 6.386, 1.568], [4.028, 4.235, 7.462], [7.563, 10.0, 7.308], [10.137, 12.726, 2.272], [11.738, 0.762, 5.763], [8.139, 4.539, 7.543], [4.376, 0.377, 12.194]]}}, "run_times": ["a learned potential's quench at 0.5 K/ps in LAMMPS, 4 melts to a run, 4 runs (400 atoms): 4,212 to 5,400 s each on 4 vCPUs (AMD EPYC, Intel Xeon).", "a learned potential's quench of 6 small cells in LAMMPS (79 atoms): 334 s on 4 vCPUs (AMD EPYC).", "r²SCAN-D3 relaxation, 6 runs (79 to 80 atoms): 153 to 408 s each on 16 vCPUs (AMD EPYC).", "r²SCAN-D3 single point, 6 runs (79 to 80 atoms): 9 to 13 s each on 16 vCPUs (AMD EPYC).", "HSE06 single point, 6 runs (79 to 80 atoms): 24 to 154 s each on 16 vCPUs (AMD EPYC, Intel Xeon)."]}